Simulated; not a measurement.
{"film": "amorphous InGaZnO₄ of low density (5.53 g/cm³)", "defect": "an added H₂ molecule", "series": "H₂ molecules in amorphous InGaZnO₄ of low density (5.53 g/cm³), from site to site", "method": "Plane-wave PAW DFT in our DFT code, at the one k-point (¼, ¼, ¼) and at the film's own fixed lattice. r²SCAN found the structures, with the middle of a smooth cutoff at 330 eV in the searches and then at 540 eV. HSE06, DD-PBE0 and HISS are single points at those structures, at 510 eV. DD-PBE0 has 1/ε∞ = 0.292 of exact exchange, by the film's calculated ε∞, and HISS is a double range-separated hybrid. An even number of electrons was relaxed without spin, and then tested for a lower magnetic state in r²SCAN, but in the hybrids only at saddles with a narrow gap. \"HSE06, relaxed\" is no single point, but has each structure converged again in HSE06. At each charge DFT relaxed starting structures about the site, and for a full shell that stayed there a learned potential proposed more. The lowest form at the site was taken, which needn't be the lowest in the cell. Where hops were searched, it then settled, step by step, into any lower minimum that it reaches with its electrons kept, either over less than 0.2 eV or, if that minimum is no hop away, by a way no higher than its lowest hop. Values are for the settled form unless they say otherwise. Only intact H₂ was searched, and a split pair may lie lower. Its turning is treated as a harmonic vibration, which is crude in a wide void. A hop moves an O or H by over 1.5 Å to another site, or changes what an H is bonded to. It keeps any trapped electrons at every minimum and saddle on its way, and in r²SCAN has a barrier back of at least 0.15 eV. Its barrier is r²SCAN's highest saddle over the start, with no zero-point energy or correction for images. Where it has several, those within 0.1 eV of that one were tested too, and some lower ones, as where its prefactor is large. Its rate adds the waiting time over any of them that lengthens the wait by a quarter or more in some method. An untested one may still be the slowest. A rate is along that one way, and counts no time in any minimum but the start. A hop's end may fall further. A single hop may be undone, so these aren't the activation energies of diffusion. Climbing-image nudged elastic bands (NEBs) ran towards the likeliest neighbouring minima. A saddle was sought at each hump, and any that converged was relaxed down both sides, until saddles, or NEBs with no hump, joined the two ends, or a few rounds had run. The lowest hops found are given, with each sort of end in turn. Rates are from harmonic transition-state theory with quantum modes and no thermal expansion, times Skodje and Truhlar's tunnelling factor for a parabolic barrier. A prefactor is one saddle's rate divided by exp(−barrier/kT), so it includes the zero-point energy, which the barrier leaves out. Every method's rate has r²SCAN's prefactor, in which any other mode within 15 cm⁻¹ of zero counts as 15. The modes are the whole cell's, at the lower cutoff. Structures and charges are r²SCAN's. In, Ga and Zn count as bonded to O within 2.65, 2.35 and 2.5 Å, and to H within 2.45, 2.2 and 2.25. A bond to O is broken or made if it passes that by 0.15 Å on both sides. Coordinates are in Å from the O, the vacant site, the H or the middle of two H.", "film's_making": "The film is modelled by 8 cubic, periodic and stoichiometric cells of 168 atoms, with no surface and no hydrogen of their own. A learned potential cooled each from a melt, at 10 K/ps from 1,900 to 700 K, in a swollen box that it then released, which left it less dense, with wider voids. r²SCAN relaxed the cells to zero pressure, though a cube keeps a shear stress of about 1 GPa, and aged them: it put a vacancy (neutral, and +2) or a proton at each O, or a hydride beside each metal atom, relaxed, undid that and relaxed again, and kept any form that was over 0.04 eV lower with no O–O or metal–metal bond. A wider search can still find lower ones. A sputtered or ALD film isn't made so, and its structure may differ.", "known_errors": "At 34 sites r²SCAN's search was repeated with twice the effort and another seed. Of their 50 lowest barriers, 37 stayed within 0.05 eV. The rest moved by a median of 24%, and three several-fold, mostly as the defect began in another form. At the full cutoff and with opposite finite differences, 12 hops' r²SCAN prefactors moved by 0.08 of a decade (root mean square; 20%), but the harmonic approximation itself wasn't tested. Converged again in cells eight times as large, in r²SCAN at the lower cutoff, 61 barriers moved by 0.10 eV (root mean square; 12% of their mean), and most where the defect rearranges the film widely. Nine more had saddles whose filled level lay over r²SCAN's conduction edge or within 0.3 eV of it, and at least four of those ionised. Even with their electrons kept at the defect, the nine fell by 25% on average (17% in HSE06 at those structures), and two by over 75%. At the same structures, 31 r²SCAN barriers differed in VASP by 0.05 eV (root mean square; 6%). Against the RPA at the same structures, 36 barriers of defects with H were on average 12% lower in r²SCAN, and 7 to 8% in HSE06 and DD-PBE0, while HISS's scattered by 12%. For 24 of bare vacancies, the root mean square difference was 5% in HSE06 and DD-PBE0, 10% in r²SCAN and 14% in HISS.", "lab_check": "We found no measured barrier or rate that is known to be this defect's, so these values are unchecked. Models of films' anneals and transistors' drift that were built on like calculations have missed their tests against measurements.", "cell": {"atoms": "In24 Ga24 Zn24 O96", "side_Å": 13.14, "film's_density_g/cm³": 5.53}, "site": "cell 7, site 113, an O that was chosen beside its cell's widest void", "charges": [{"charge": "0", "start": {"hydrogen_is": "H₂", "hydrogen": [{"nearest_O_Å": 2.424, "other_H_Å": 0.752, "Bader_charge_e": -0.09}, {"nearest_O_Å": 2.236, "other_H_Å": 0.752, "Bader_charge_e": 0.08}]}, "search": "66 relaxations at neighbouring places, 55 NEBs and 53 saddles", "ionising": "It can give electrons to the conduction band, as it becomes two hydroxyls. In r²SCAN the lowest such way found has its top 2.02 eV over the start. That is only an upper bound, and has no rate, since the band lies well over its true edge at this k-point.", "hops": [{"hop": "from H₂ to one H on metal and a hydroxyl", "saddles_on_the_way": 1, "H_moves_Å": [0.57, 1.4], "film's_change": {"furthest_move": "Zn by 0.67 Å", "move_over_0.5_Å": "1 Zn", "bonds_broken": "1 Ga–O", "bonds_made": "1 Zn–O"}, "saddle": {"its_unstable_mode_moves_most": "H", "hydrogen": [{"nearest_O_Å": 2.22, "its_metals": "In at 2.10 Å (5 O)", "other_H_Å": 0.995, "Bader_charge_e": -0.44}, {"nearest_O_Å": 1.237, "next_O_Å": 2.72, "between_those_O_Å": 2.88, "nearest_O's_metals": "Ga at 1.82 Å (4 O), Ga at 1.83 Å (4 O)", "other_H_Å": 0.995, "Bader_charge_e": 0.44}], "atoms_within_3.5_Å_of_the_moving_H_xyz": "H 0.00 0.00 0.00; H 0.15 0.77 0.61; O -0.39 -0.83 -0.83; Ga -1.86 -0.04 -1.58; O -2.54 0.97 -0.17; In -1.22 2.30 1.08; Ga 0.07 -2.51 -1.38; O 3.23 -0.36 -0.39; O -1.36 1.26 -2.80; In -3.10 -0.41 1.48", "imaginary_wavenumber_cm⁻¹": 809}, "end": {"hydrogen_is": "one H on metal and a hydroxyl", "hydrogen": [{"nearest_O_Å": 2.612, "its_metals": "In at 1.82 Å (5 O)", "other_H_Å": 2.564, "Bader_charge_e": -0.44}, {"nearest_O_Å": 0.972, "next_O_Å": 2.65, "between_those_O_Å": 3.5, "nearest_O's_metals": "Ga at 1.88 Å (4 O), Ga at 1.89 Å (4 O)", "other_H_Å": 2.564, "Bader_charge_e": 0.63}]}, "end_over_the_start_eV": {"r²SCAN": -0.07, "HSE06": -0.15, "DD-PBE0": -0.18, "HISS": -0.23, "HSE06, relaxed": -0.15}, "barrier_eV": {"r²SCAN": 0.36, "HSE06": 0.34, "DD-PBE0": 0.35, "HISS": 0.36, "HSE06, relaxed": 0.35}, "barrier's_range_across_methods": {"eV": 0.01, "percent_of_their_mean": 3}, "zero-point_change_eV": -0.03, "rates": {"100 °C": {"prefactor_THz": 5.2, "log10_of_the_rate_per_second": {"r²SCAN": 7.9, "HSE06": 8.1, "DD-PBE0": 8.0, "HISS": 7.9, "HSE06, relaxed": 7.9}, "range_in_decades": 0.2, "H's_rate_over_D's": 3.2}, "250 °C": {"prefactor_THz": 2.4, "log10_of_the_rate_per_second": {"r²SCAN": 8.9, "HSE06": 9.1, "DD-PBE0": 9.0, "HISS": 9.0, "HSE06, relaxed": 9.0}, "range_in_decades": 0.1, "H's_rate_over_D's": 2.6}, "400 °C": {"prefactor_THz": 1.5, "log10_of_the_rate_per_second": {"r²SCAN": 9.5, "HSE06": 9.6, "DD-PBE0": 9.6, "HISS": 9.5, "HSE06, relaxed": 9.5}, "range_in_decades": 0.1, "H's_rate_over_D's": 2.2}}}, {"hop": "from H₂ to one H on metal and a hydroxyl", "saddles_on_the_way": 1, "H_moves_Å": [1.75, 1.57], "film's_change": {"furthest_move": "O by 0.43 Å"}, "saddle": {"its_unstable_mode_moves_most": "H", "hydrogen": [{"nearest_O_Å": 1.353, "next_O_Å": 2.67, "between_those_O_Å": 2.9, "nearest_O's_metals": "Ga at 1.88 Å (4 O), Zn at 2.00 Å (4 O), In at 2.27 Å (6 O)", "other_H_Å": 0.919, "Bader_charge_e": 0.35}, {"nearest_O_Å": 2.267, "its_metals": "In at 2.06 Å (5 O)", "other_H_Å": 0.919, "Bader_charge_e": -0.37}], "atoms_within_3.5_Å_of_the_moving_H_xyz": "H 0.00 0.00 0.00; H -0.53 0.07 0.74; O 0.93 -0.12 -0.98; Ga 2.09 -0.86 0.29; In 0.19 0.74 2.55; O 2.08 0.40 1.63; In 0.67 1.72 -2.29; Zn 0.71 -1.28 -2.59; O 1.47 -2.58 0.69; O -2.57 1.58 0.61; In -0.95 3.02 0.32; O -1.51 2.34 -1.70; O 0.93 3.07 -0.68; Zn -2.91 1.02 -1.21", "imaginary_wavenumber_cm⁻¹": 626}, "end": {"hydrogen_is": "one H on metal and a hydroxyl", "hydrogen": [{"nearest_O_Å": 0.995, "next_O_Å": 2.87, "between_those_O_Å": 2.93, "nearest_O's_metals": "Ga at 1.94 Å (4 O), Zn at 2.07 Å (4 O), In at 2.40 Å (6 O)", "other_H_Å": 1.511, "Bader_charge_e": 0.57}, {"nearest_O_Å": 2.457, "its_metals": "In at 1.84 Å (5 O)", "other_H_Å": 1.511, "Bader_charge_e": -0.46}]}, "end_over_the_start_eV": {"r²SCAN": 0.1, "HSE06": 0.04, "DD-PBE0": 0.04, "HISS": 0.09, "HSE06, relaxed": 0.04}, "barrier_eV": {"r²SCAN": 0.4, "HSE06": 0.44, "DD-PBE0": 0.46, "HISS": 0.55, "HSE06, relaxed": 0.45}, "barrier's_range_across_methods": {"eV": 0.14, "percent_of_their_mean": 31}, "zero-point_change_eV": -0.02, "rates": {"100 °C": {"prefactor_THz": 3.2, "log10_of_the_rate_per_second": {"r²SCAN": 7.1, "HSE06": 6.5, "DD-PBE0": 6.2, "HISS": 5.1, "HSE06, relaxed": 6.5}, "range_in_decades": 2.0, "H's_rate_over_D's": 2.1}, "250 °C": {"prefactor_THz": 1.8, "log10_of_the_rate_per_second": {"r²SCAN": 8.4, "HSE06": 8.0, "DD-PBE0": 7.8, "HISS": 7.0, "HSE06, relaxed": 7.9}, "range_in_decades": 1.4, "H's_rate_over_D's": 2.0}, "400 °C": {"prefactor_THz": 1.2, "log10_of_the_rate_per_second": {"r²SCAN": 9.1, "HSE06": 8.8, "DD-PBE0": 8.6, "HISS": 8.0, "HSE06, relaxed": 8.7}, "range_in_decades": 1.1, "H's_rate_over_D's": 1.9}}}, {"hop": "H₂ moves to another place", "saddles_on_the_way": 3, "H_moves_Å": [3.8, 4.6], "film's_change": {"furthest_move": "Zn by 1.18 Å", "move_over_0.5_Å": "3 Zn and 5 O", "bonds_broken": "1 In–O, 1 Ga–O and 3 Zn–O", "bonds_made": "3 In–O and 2 Zn–O"}, "saddle": {"its_unstable_mode_moves_most": "H", "hydrogen": [{"nearest_O_Å": 1.913, "its_metals": "Zn at 2.22 Å (4 O)", "other_H_Å": 0.754, "Bader_charge_e": 0.06}, {"nearest_O_Å": 2.269, "its_metals": "Zn at 2.13 Å (4 O)", "other_H_Å": 0.754, "Bader_charge_e": -0.07}], "atoms_within_3.5_Å_of_the_moving_H_xyz": "H 0.00 0.00 0.00; H 0.62 0.29 0.32; Zn 0.89 0.46 -1.88; O -0.24 -1.70 -1.49; O -1.06 1.01 -1.82; O -1.18 -1.59 1.41; O 1.63 0.74 1.88; In -0.04 -0.13 2.75; Ga -0.52 -2.72 0.03; O 1.75 2.02 -0.89; Zn -1.99 -0.80 -1.89; Zn -1.55 2.63 -0.73; Zn -3.13 -1.03 1.06", "imaginary_wavenumber_cm⁻¹": 219}, "end": {"hydrogen_is": "H₂", "hydrogen": [{"nearest_O_Å": 2.477, "other_H_Å": 0.754, "Bader_charge_e": -0.01}, {"nearest_O_Å": 2.307, "other_H_Å": 0.754, "Bader_charge_e": 0.0}]}, "end_over_the_start_eV": {"r²SCAN": 0.5, "HSE06": 0.62, "DD-PBE0": 0.65, "HISS": 0.72, "HSE06, relaxed": 0.62}, "barrier_eV": {"r²SCAN": 0.85, "HSE06": 0.96, "DD-PBE0": 0.99, "HISS": 1.06, "HSE06, relaxed": 0.96}, "barrier's_range_across_methods": {"eV": 0.22, "percent_of_their_mean": 22}, "zero-point_change_eV": 0.02, "rates": {"100 °C": {"prefactor_THz": 4.0, "log10_of_the_rate_per_second": {"r²SCAN": 1.2, "HSE06": -0.4, "DD-PBE0": -0.8, "HISS": -1.8, "HSE06, relaxed": -0.3}, "range_in_decades": 2.9, "H's_rate_over_D's": 1.1}, "250 °C": {"prefactor_THz": 4.6, "log10_of_the_rate_per_second": {"r²SCAN": 4.5, "HSE06": 3.4, "DD-PBE0": 3.1, "HISS": 2.4, "HSE06, relaxed": 3.5}, "range_in_decades": 2.1, "H's_rate_over_D's": 1.2}, "400 °C": {"prefactor_THz": 4.9, "log10_of_the_rate_per_second": {"r²SCAN": 6.3, "HSE06": 5.5, "DD-PBE0": 5.3, "HISS": 4.7, "HSE06, relaxed": 5.5}, "range_in_decades": 1.6, "H's_rate_over_D's": 1.2}}}], "notes": ["It also shifts to and from a neighbouring place, over less than 0.2 eV and with too low a barrier back to count as a hop."]}], "note_on_the_runs": "A run of rough relaxations has up to four, with the time of all and the steps of the longest.", "run_times": ["rough r²SCAN relaxations of a search, in our DFT code, 18 runs (170 atoms): 87 to 736 s each on 8 vCPUs (AMD EPYC).", "rough r²SCAN bands, with their saddles and descents, in our DFT code, 55 runs (170 atoms): 115 to 2,621 s each on 8 vCPUs (AMD EPYC, Intel Xeon).", "r²SCAN saddle search and single point, in our DFT code, 4 runs (170 atoms): 304 to 380 s each on 8 vCPUs (AMD EPYC).", "single points in HSE06, DD-PBE0, HISS, with the search for lower states, in our DFT code, 4 runs (170 atoms): 39 to 59 s each on one H200.", "HSE06 saddle search and single point, in our DFT code, 3 runs (170 atoms): 33 to 49 s each on one H200.", "r²SCAN relaxation and single point, in our DFT code, 3 runs (170 atoms): 250 to 299 s each on 8 vCPUs (AMD EPYC).", "HSE06 relaxation and single point, in our DFT code, 3 runs (170 atoms): 23 to 28 s each on one H200.", "the whole cell's rough r²SCAN force constants, by finite differences, in our DFT code, 4 runs (170 atoms): 173 to 203 s each on one H200.", "single points in HSE06, DD-PBE0, HISS, with the search for lower states, in our DFT code, 2 runs (170 atoms): 46 to 66 s each on one H100."]}